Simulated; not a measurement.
{"material": "C2/m Ni₃Sn₄(001) on P-4m2 Si₃Ge(110) [diamond structure (100)]", "family": "metals on semiconductors and insulators", "design": {"substrate": "Si3Ge", "film": "Ni3Sn4", "fit": 1}, "method": "One abrupt interface between two stoichiometric slabs in vacuum, at 0 K, with the film strained to the substrate. Indices are on the axes of each space group's standard setting. Each crystal was relaxed beforehand in r²SCAN+rVV10 in VASP. The learned potential PET-MAD ranked its faces and endings, and with D3 chose the arrangement, and but for magnetic metals and some other magnets set the film's thinning and inner displacements and each slab's far face, which DFT holds as they are. r²SCAN+rVV10 in our DFT code (PAW, 480 eV, dipole correction) relaxed up to 6 Å on each side of the interface, and the same atoms of each slab alone, for up to three pairs of endings. The values are those of the pair with the highest work of separation less the cost of its two cuts, which is the potential's less what the bare slabs gain in DFT. Band edges are those of the unstrained bulk crystals in HSE06, plus any spin–orbit shift from r²SCAN in VASP, lined up by the atoms' potentials in each slab's middle, and followed to the interface along any field there.", "check_against_measurements": {"summary": "The barriers were compared with published measurements on 249 pairs, whatever face was measured and with a pair's two barriers related by its measured gap, and were 0.45 eV off for electrons and 0.53 for holes (root mean square), with the largest misses on wide gaps. Their differences between two substrates under one metal beat predicting none, though for electrons only narrowly without the gaps of over 5 eV, but those between two metals on one substrate didn't: they were 0.44 eV off against 0.38, though 70% of those measured at 0.2 eV or more had the right sign. The works were compared with those of 62 pairs, mostly from liquid drops on ceramics or glass and then raised by 28% (the median by which the solid metals' calculated surface energies exceed their liquids' measured surface tensions), and were 0.76 J/m² too high on average, most of all on nitrides, SiC and diamond, and their differences were worse than predicting none (1.04 against 0.54 J/m²). The dipole is unchecked. Where two metals' barriers were calculated to differ by 0.65 eV or more, the measured difference was typically a third of that, so a ranking of metals is the calculation's, and may not hold in real contacts. The 25 electron barriers that were calculated at 0.6 eV or less, with 1.5 eV or more for holes, were 0.5 eV too low on average. About a fifth of the library was added after this comparison: most of its magnets, ordered alloys and semimetals, every crystal of over 24 atoms, and those with Pr, Nd or a noble gas. Eleven electron barriers with those metals, seven of them Cr's, were then 0.77 eV off, or 0.43 without Cr on BN, which was 2.2 eV too low. Three more were stopped unfinished.", "properties": {"electron barrier": {"bar": "missed, with an error in a change of substrate of 0.63 eV, against a bar of 0.40 and 1.31 for predicting no change", "least_change_taken_as_resolved": "0.65 eV"}, "hole barrier": {"bar": "missed, with an error in a change of substrate of 0.80 eV, against a bar of 0.40 and 1.71 for predicting no change", "least_change_taken_as_resolved": "0.8 eV"}}, "failed": {"a barrier's change between two metals on one substrate": "an error of 0.44 eV, against a bar of 0.40 and 0.38 for predicting no change", "work of separation": "an error in a change of 1.04 J/m², against a bar of 0.45 and 0.54 for predicting no change"}}, "known_limit": "Against measurements of liquid metals on crystals with a gap, this method's works of separation did worse than predicting no change. They are those of ideal, clean faces, and can be many times the measured ones, above all on diamond, SiC and nitrides.", "warnings": ["Under this face, Si₃Ge's ordered cell has planes with unlike shares of Si and Ge, where a random alloy's are alike. So its bare levels and the values belong to this ordering and ending, and needn't be the alloy's.", "Si₃Ge is a small ordered cell, which stands for a crystal whose mixed atoms are usually disordered. Its gap and band edges may differ from a random one's by a few tenths of an eV.", "Nothing tests how far the two crystals would react in time, or whether this interface could be grown. Other faces, endings or oxygen contents can give very different values."], "caution": "Some of these results are doubtful; see the notes after them.", "substrate": {"formula": "Si3Ge", "space_group": "P-4m2", "lattice_lengths_A": [3.868, 3.868, 5.496], "face": "(110)", "cells_in_the_ending": 1, "outer_planes_before_relaxing": "Si, SiGe at 1.4 Å, Si₂ at 2.7 Å (the cut goes through a plane of Si₂, and leaves it partly filled, with Si)", "on_the_relaxed_bare_face": "each element's outermost atom lies at a depth of 0.0 Å for Ge and 0.2 Å for Si", "hse06_gap_eV": 0.82, "r2scan_rvv10_gap_without_spin_orbit_coupling_eV": 0.47, "spin_orbit_coupling_included": true, "bare_ionisation_energy_eV": 4.96, "bare_electron_affinity_eV": 4.14}, "film": {"formula": "Ni3Sn4", "space_group": "C2/m", "lattice_lengths_A": [12.135, 4.041, 5.201], "face": "(001)", "cells_in_the_ending": 1, "outer_planes_before_relaxing": "NiSn, Sn at 0.7 Å, Ni at 1.7 Å, Sn at 2.6 Å", "on_the_relaxed_bare_face": "each element's outermost atom lies at a depth of 0.0 Å for Sn and 0.2 Å for Ni", "note": "The lattice lengths are the unstrained crystal's, and the bare levels the strained film's.", "bare_work_function_eV": 4.48}, "fit": "4 cells of Ni₃Sn₄(001) on 3 of Si₃Ge(110), with [010] along [1-1-1], in 90.2 Å² and 204 atoms; the film is strained by −3.9% and −4.3% in the plane and +4.4% along its normal", "values": {"electron_barrier_eV": 0.55, "hole_barrier_eV": 0.28, "work_of_separation_J_per_m2": 1.75, "shortest_distance_across_A": 2.21, "interface_dipole_eV": -0.21}, "standard_errors": {}, "definitions": {"electron_barrier_eV": "The substrate's conduction edge less the Fermi level.", "hole_barrier_eV": "The Fermi level less the substrate's valence edge.", "work_of_separation_J_per_m2": "The energy to part the interface into two relaxed slabs, with the film still strained.", "shortest_distance_across_A": "The shortest distance between an atom of the substrate and one of the film.", "interface_dipole_eV": "How far joining raises the film's levels against the substrate's, from where a common vacuum level puts them."}, "search": ["the learned potential PET-MAD, with D3's dispersion, relaxed 32 placings, and has a work of separation of 1.86 J/m² for this one", "Si₃Ge ends, before relaxing and in one cell of its face, in Si, SiGe at 1.4 Å, Si₂ at 2.7 Å (the cut goes through a plane of Si₂, and leaves it partly filled, with Si)", "Ni₃Sn₄ ends, before relaxing and in one cell of its face, in NiSn, Sn at 0.7 Å, Ni at 1.7 Å, Sn at 2.6 Å", "Si₃Ge's indices are on its ordered cell's axes, and its (110) is the (100) face of its parent diamond structure", "the far face of Si₃Ge, away from the interface, is capped with hydrogen, which the count of atoms includes"], "other_endings": [], "bonding": "shortest distance across 2.21 Å (Ni–Si, the film's atom first); contacts within 1.17 times their covalent radii and 0.7 Å of both atoms' shortest: Ni–Si 5.5 per nm² at 2.21–2.39 Å, Ni–Ge 1.1 per nm² at 2.37 Å, Sn–Si 6.7 per nm² at 2.60–2.91 Å, Sn–Ge 1.1 per nm² at 2.67 Å", "structure": {"cell_A": [[5.47, 5.496, 0.0], [-10.941, 5.496, 0.0], [0.0, 0.0, 53.76]], "symbols": "Si Ge Si Si Si Ge Si Si Si Ge Si Si Si Ge Si Si Si Ge Si Si Si Ge Si Si Si Ge Si Si Si Ge Si Si Si Ge Si Si H H H H Si Ge Si Si Si Ge Si Si Si Ge Si Si Si Ge Si Si Si Ge Si Si Si Ge Si Si Si Ge Si Si Si Ge Si Si Si Ge Si Si H H H H Si Ge Si Si Si Ge Si Si Si Ge Si Si Si Ge Si Si Si Ge Si Si Si Ge Si Si Si Ge Si Si Si Ge Si Si Si Ge Si Si H H H H Ni Sn Sn Ni Sn Sn Ni Ni Sn Sn Ni Sn Sn Ni Ni Sn Sn Ni Sn Sn Ni Ni Sn Sn Ni Sn Sn Ni Ni Sn Sn Ni Sn Sn Ni Ni Sn Sn Ni Sn Sn Ni Ni Sn Sn Ni Sn Sn Ni Ni Sn Sn Ni Sn Sn Ni Ni Sn Sn Ni Sn Sn Ni Ni Sn Sn Ni Sn Sn Ni Ni Sn Sn Ni Sn Sn Ni Ni Sn Sn Ni Sn Sn Ni", "substrate_atoms": 120, "positions_from_the_learned_potential_A": [[-1.43, 6.9, 7.59], [-5.54, 5.57, 8.95], [-2.69, 8.21, 9.0], [-4.12, 6.9, 10.32], [-6.82, 4.1, 10.32], [-2.74, 5.49, 11.68], [-5.46, 8.25, 11.7], [-1.37, 6.9, 13.05], [-4.1, 9.59, 13.06], [-5.47, 5.5, 14.43], [-2.74, 8.24, 14.43], [-4.1, 6.9, 15.79], [-6.84, 4.09, 15.79], [-2.74, 5.5, 17.16], [-5.47, 8.24, 17.16], [-1.37, 6.9, 18.53], [-4.1, 9.59, 18.53], [-5.47, 5.5, 19.9], [-2.74, 8.24, 19.9], [-4.1, 6.9, 21.26], [-6.84, 4.09, 21.26], [-2.74, 5.5, 22.63], [-5.47, 8.24, 22.63], [-1.37, 6.9, 24.0], [-4.1, 9.59, 24.0], [-5.47, 5.5, 25.37], [-2.74, 8.24, 25.37], [-4.08, 6.88, 26.75], [-6.85, 4.09, 26.73], [-2.71, 5.47, 28.14], [-5.52, 8.2, 28.07], [-1.31, 6.9, 29.46], [-4.18, 9.4, 29.6], [-5.35, 5.57, 30.87], [-2.78, 8.01, 30.91], [-7.14, 4.33, 31.93], [-2.29, 6.05, 6.72], [-0.57, 7.74, 6.71], [-4.7, 4.77, 7.96], [-3.51, 9.06, 8.1], [-6.9, 6.9, 7.59], [-0.07, 0.07, 8.95], [-8.16, 8.21, 9.0], [1.35, 1.4, 10.32], [-6.82, 9.6, 10.32], [-8.21, 5.49, 11.68], [0.01, 2.76, 11.7], [-6.84, 6.9, 13.05], [1.37, 4.09, 13.06], [0.0, 0.0, 14.43], [2.74, 2.75, 14.43], [1.37, 1.4, 15.79], [-6.84, 9.59, 15.79], [-8.21, 5.5, 17.16], [-0.0, 2.75, 17.16], [-6.84, 6.9, 18.53], [1.37, 4.09, 18.53], [0.0, 0.0, 19.9], [2.74, 2.75, 19.9], [1.37, 1.4, 21.26], [-6.84, 9.59, 21.26], [-8.21, 5.5, 22.63], [-0.0, 2.75, 22.63], [-6.84, 6.9, 24.0], [1.37, 4.09, 24.0], [0.0, 0.0, 25.37], [2.74, 2.75, 25.37], [1.36, 1.4, 26.78], [-6.83, 9.58, 26.72], [-8.26, 5.4, 28.16], [-0.02, 2.81, 28.12], [-6.84, 6.82, 29.47], [1.39, 4.17, 29.46], [0.45, 0.49, 30.75], [2.81, 2.83, 30.72], [-5.99, 9.18, 31.38], [-7.76, 6.05, 6.72], [-6.04, 7.74, 6.71], [-4.7, 10.26, 7.96], [1.96, 3.56, 8.1], [-1.43, 1.4, 7.59], [-0.07, 5.57, 8.95], [-2.69, 2.71, 9.0], [1.35, 6.9, 10.32], [-1.34, 4.1, 10.32], [2.73, 5.49, 11.68], [-5.46, 2.76, 11.7], [-1.37, 1.41, 13.05], [-4.1, 4.09, 13.06], [-0.0, 5.5, 14.43], [-2.74, 2.75, 14.43], [1.37, 6.9, 15.79], [-1.37, 4.09, 15.79], [2.74, 5.5, 17.16], [-5.47, 2.75, 17.16], [-1.37, 1.4, 18.53], [-4.1, 4.09, 18.53], [-0.0, 5.5, 19.9], [-2.74, 2.75, 19.9], [1.37, 6.9, 21.26], [-1.37, 4.09, 21.26], [2.74, 5.5, 22.63], [-5.47, 2.75, 22.63], [-1.37, 1.4, 24.0], [-4.1, 4.09, 24.0], [-0.0, 5.5, 25.37], [-2.74, 2.75, 25.37], [1.38, 6.91, 26.73], [-1.37, 4.1, 26.72], [2.79, 5.52, 28.09], [-5.47, 2.77, 28.07], [-1.38, 1.45, 29.51], [-4.1, 4.05, 29.49], [0.34, 5.82, 30.88], [-2.9, 2.6, 30.91], [-1.32, 4.18, 31.75], [3.18, 6.05, 6.72], [-0.57, 2.25, 6.71], [0.78, 4.77, 7.96], [-3.51, 3.56, 8.1], [-1.09, 6.72, 46.87], [1.44, 6.94, 47.05], [1.9, 3.71, 46.51], [0.35, 5.28, 45.36], [-1.26, 6.91, 44.37], [1.96, 6.4, 43.78], [1.78, 3.84, 43.63], [3.36, 5.0, 41.93], [0.46, 7.92, 41.81], [0.96, 4.66, 41.15], [-0.62, 6.24, 40.17], [3.26, 5.08, 39.19], [1.02, 7.31, 38.53], [0.86, 4.74, 38.41], [2.42, 5.93, 36.68], [2.24, 3.36, 36.59], [0.03, 5.58, 35.89], [-1.59, 7.13, 34.91], [2.31, 6.04, 33.81], [-5.42, 2.79, 33.25], [-0.17, 5.7, 33.21], [-3.83, 3.97, 46.87], [-1.3, 4.19, 47.05], [-0.84, 0.96, 46.51], [-2.39, 2.53, 45.36], [-4.0, 4.16, 44.37], [-0.77, 3.65, 43.78], [-0.95, 1.09, 43.63], [0.63, 2.25, 41.93], [-2.27, 5.17, 41.81], [-1.78, 1.91, 41.15], [-3.36, 3.49, 40.17], [0.53, 2.33, 39.19], [-1.71, 4.57, 38.53], [-1.88, 1.99, 38.41], [-0.32, 3.16, 36.7], [-0.5, 0.59, 36.59], [-2.73, 2.84, 35.87], [-4.26, 4.5, 34.85], [-0.38, 3.23, 34.02], [-2.9, 5.87, 33.02], [-2.86, 3.02, 33.16], [-6.56, 9.47, 46.87], [-4.03, 9.68, 47.05], [-3.57, 6.46, 46.51], [-5.12, 8.02, 45.36], [-6.74, 9.65, 44.37], [-3.51, 9.15, 43.78], [-3.69, 6.59, 43.63], [-2.11, 7.75, 41.93], [-5.01, 10.67, 41.81], [-4.51, 7.41, 41.15], [-6.1, 8.99, 40.17], [-2.21, 7.83, 39.19], [-4.45, 10.06, 38.53], [-4.61, 7.49, 38.41], [-3.0, 8.62, 36.75], [-3.19, 6.06, 36.56], [-5.51, 8.35, 36.07], [3.83, 4.47, 34.97], [-3.24, 8.74, 34.07], [0.06, 0.1, 33.37], [-5.65, 8.59, 33.5], [-9.3, 6.72, 46.87], [-6.77, 6.94, 47.05], [-6.31, 3.71, 46.51], [-7.86, 5.28, 45.36], [-9.47, 6.91, 44.37], [-6.24, 6.4, 43.78], [-6.42, 3.84, 43.63], [-4.84, 5.0, 41.93], [-7.74, 7.92, 41.81], [-7.25, 4.66, 41.15], [-8.83, 6.24, 40.17], [-4.94, 5.08, 39.19], [-7.18, 7.31, 38.53], [-7.35, 4.74, 38.41], [-5.73, 5.87, 36.73], [-5.91, 3.32, 36.48], [-8.15, 5.57, 36.03], [1.21, 1.65, 34.98], [-5.84, 6.13, 33.9], [-8.16, 8.2, 33.32], [-8.26, 5.6, 33.44]], "relaxed_positions_A": [[-1.43, 6.9, 7.59], [-5.54, 5.57, 8.95], [-2.69, 8.21, 9.0], [-4.12, 6.9, 10.32], [-6.82, 4.1, 10.32], [-2.74, 5.49, 11.68], [-5.46, 8.25, 11.7], [-1.37, 6.9, 13.05], [-4.1, 9.59, 13.06], [-5.47, 5.5, 14.43], [-2.74, 8.24, 14.43], [-4.1, 6.9, 15.79], [-6.84, 4.09, 15.79], [-2.74, 5.5, 17.16], [-5.47, 8.24, 17.16], [-1.37, 6.9, 18.53], [-4.1, 9.59, 18.53], [-5.47, 5.5, 19.9], [-2.74, 8.24, 19.9], [-4.1, 6.9, 21.26], [-6.84, 4.09, 21.26], [-2.74, 5.5, 22.63], [-5.47, 8.24, 22.63], [-1.37, 6.9, 24.0], [-4.1, 9.59, 24.0], [-5.47, 5.5, 25.37], [-2.74, 8.24, 25.37], [-4.08, 6.88, 26.77], [-6.85, 4.1, 26.72], [-2.7, 5.47, 28.16], [-5.51, 8.22, 28.09], [-1.28, 6.91, 29.48], [-4.13, 9.46, 29.59], [-5.32, 5.57, 30.89], [-2.76, 8.04, 30.91], [-7.09, 4.33, 31.96], [-2.29, 6.05, 6.72], [-0.57, 7.74, 6.71], [-4.7, 4.77, 7.96], [-3.51, 9.06, 8.1], [-6.9, 6.9, 7.59], [-0.07, 0.07, 8.95], [-8.16, 8.21, 9.0], [1.35, 1.4, 10.32], [-6.82, 9.6, 10.32], [-8.21, 5.49, 11.68], [0.01, 2.76, 11.7], [-6.84, 6.9, 13.05], [1.37, 4.09, 13.06], [0.0, 0.0, 14.43], [2.74, 2.75, 14.43], [1.37, 1.4, 15.79], [-6.84, 9.59, 15.79], [-8.21, 5.5, 17.16], [0.0, 2.75, 17.16], [-6.84, 6.9, 18.53], [1.37, 4.09, 18.53], [0.0, 0.0, 19.9], [2.74, 2.75, 19.9], [1.37, 1.4, 21.26], [-6.84, 9.59, 21.26], [-8.21, 5.5, 22.63], [0.0, 2.75, 22.63], [-6.84, 6.9, 24.0], [1.37, 4.09, 24.0], [0.0, 0.0, 25.37], [2.74, 2.75, 25.37], [1.35, 1.41, 26.79], [-6.84, 9.59, 26.72], [-8.23, 5.43, 28.15], [-0.05, 2.8, 28.13], [-6.81, 6.84, 29.49], [1.32, 4.19, 29.48], [0.42, 0.48, 30.77], [2.74, 2.81, 30.71], [-6.11, 9.24, 31.43], [-7.76, 6.05, 6.72], [-6.04, 7.74, 6.71], [-4.7, 10.26, 7.96], [1.96, 3.56, 8.1], [-1.43, 1.4, 7.59], [-0.07, 5.57, 8.95], [-2.69, 2.71, 9.0], [1.35, 6.9, 10.32], [-1.34, 4.1, 10.32], [2.73, 5.49, 11.68], [-5.46, 2.76, 11.7], [-1.37, 1.41, 13.05], [-4.1, 4.09, 13.06], [0.0, 5.5, 14.43], [-2.74, 2.75, 14.43], [1.37, 6.9, 15.79], [-1.37, 4.09, 15.79], [2.74, 5.5, 17.16], [-5.47, 2.75, 17.16], [-1.37, 1.4, 18.53], [-4.1, 4.09, 18.53], [0.0, 5.5, 19.9], [-2.74, 2.75, 19.9], [1.37, 6.9, 21.26], [-1.37, 4.09, 21.26], [2.74, 5.5, 22.63], [-5.47, 2.75, 22.63], [-1.37, 1.4, 24.0], [-4.1, 4.09, 24.0], [0.0, 5.5, 25.37], [-2.74, 2.75, 25.37], [1.38, 6.9, 26.74], [-1.38, 4.11, 26.72], [2.77, 5.5, 28.1], [-5.47, 2.77, 28.07], [-1.41, 1.45, 29.51], [-4.1, 4.04, 29.49], [0.43, 5.94, 30.92], [-2.99, 2.51, 30.94], [-1.26, 4.11, 31.75], [3.18, 6.05, 6.72], [-0.57, 2.25, 6.71], [0.78, 4.77, 7.96], [-3.51, 3.56, 8.1], [-1.11, 6.72, 46.9], [1.41, 6.93, 47.08], [1.87, 3.71, 46.55], [0.33, 5.27, 45.4], [-1.29, 6.9, 44.4], [1.94, 6.4, 43.82], [1.76, 3.84, 43.67], [3.34, 5.0, 41.97], [0.44, 7.92, 41.84], [0.94, 4.66, 41.19], [-0.65, 6.24, 40.21], [3.24, 5.08, 39.23], [1.0, 7.31, 38.57], [0.84, 4.73, 38.44], [2.43, 5.9, 36.7], [2.25, 3.34, 36.62], [0.04, 5.55, 35.9], [-1.6, 7.1, 34.93], [2.29, 6.03, 33.75], [-5.41, 2.77, 33.31], [-0.21, 5.7, 33.19], [-3.85, 3.97, 46.9], [-1.32, 4.19, 47.08], [-0.86, 0.96, 46.55], [-2.41, 2.52, 45.4], [-4.02, 4.16, 44.4], [-0.8, 3.65, 43.82], [-0.98, 1.09, 43.67], [0.61, 2.25, 41.97], [-2.3, 5.17, 41.84], [-1.8, 1.91, 41.19], [-3.38, 3.49, 40.21], [0.51, 2.33, 39.23], [-1.73, 4.56, 38.57], [-1.9, 1.99, 38.44], [-0.29, 3.11, 36.74], [-0.5, 0.56, 36.62], [-2.72, 2.8, 35.89], [-4.25, 4.48, 34.9], [-0.4, 3.24, 34.07], [-2.93, 5.86, 32.93], [-2.86, 3.04, 33.16], [-6.58, 9.46, 46.9], [-4.06, 9.68, 47.08], [-3.6, 6.46, 46.55], [-5.14, 8.02, 45.4], [-6.76, 9.65, 44.4], [-3.53, 9.15, 43.82], [-3.71, 6.59, 43.67], [-2.13, 7.75, 41.97], [-5.03, 10.67, 41.84], [-4.53, 7.41, 41.19], [-6.12, 8.99, 40.21], [-2.23, 7.82, 39.23], [-4.47, 10.06, 38.57], [-4.63, 7.48, 38.44], [-3.0, 8.59, 36.78], [-3.18, 6.03, 36.59], [-5.5, 8.33, 36.06], [3.81, 4.46, 34.96], [-3.26, 8.71, 34.09], [0.09, 0.08, 33.39], [-5.66, 8.56, 33.48], [-9.32, 6.72, 46.9], [-6.79, 6.93, 47.08], [-6.33, 3.71, 46.55], [-7.88, 5.27, 45.4], [-9.49, 6.9, 44.4], [-6.27, 6.4, 43.82], [-6.45, 3.84, 43.67], [-4.86, 5.0, 41.97], [-7.77, 7.92, 41.84], [-7.27, 4.66, 41.19], [-8.85, 6.24, 40.21], [-4.96, 5.08, 39.23], [-7.2, 7.31, 38.57], [-7.37, 4.73, 38.44], [-5.72, 5.85, 36.77], [-5.91, 3.29, 36.51], [-8.14, 5.54, 36.06], [1.22, 1.63, 35.0], [-5.83, 6.11, 33.97], [-8.17, 8.18, 33.32], [-8.25, 5.59, 33.46]], "largest_force_eV_per_A": 0.049}, "notes_on_the_results": {"warnings": ["Alone, the slab of Si₃Ge has states deep in its gap, as a face that isn't fully reconstructed does. Its bare levels, the dipole and the work may therefore be far from a real surface's, and so may the line-up where the crystals hardly bond.", "Alone, the slab of Si₃Ge has rearranged, moving an atom of Si by 3.1 Å. Its bare levels are that slab's, and the work is measured against it."]}, "run_times": ["structure search with the learned potential PET-MAD and D3 (204 atoms): 472 s on 16 vCPUs (AMD EPYC).", "r²SCAN+rVV10 potentials and edges of a bulk crystal in our DFT code (4 atoms): 4 s on 16 vCPUs (AMD EPYC).", "HSE06 band edges of a bulk crystal in our DFT code (4 atoms): 7 s on 16 vCPUs (AMD EPYC).", "r²SCAN+rVV10 relaxation of a slab in our DFT code, 3 runs (84 to 204 atoms): 98 to 635 s each on 16 vCPUs (AMD EPYC, Intel Xeon).", "r²SCAN+rVV10 single point of a slab in our DFT code (204 atoms): 393 s on 60 vCPUs (Intel Xeon).", "r²SCAN+rVV10 single point of a slab in our DFT code, 2 runs (84 to 120 atoms): 186 to 212 s each on 16 vCPUs (AMD EPYC, Intel Xeon)."]}